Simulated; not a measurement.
{"formula": "CaPd5Au2", "space_group": "I4/mmm", "property": "orbital make-up of the electronic states", "method": {"name": "r²SCAN, with Löwdin's projections of the states", "program": "our DFT code", "known_error": "In our tests on 61 crystals, our DFT code and VASP agreed within 0.05 eV on a centre and 1 point on a share nine times in ten, but another choice of orbitals often changes a share by 10 to 60% of itself, and typically moves a centre by 0.1 eV, or by 0.3 for an early metal's d and 0.7 for a metal's p."}, "notes": ["Our DFT code projects the states on free atoms' orbitals, made orthogonal by Löwdin's method, and our own script averages over energy, so counts and shares are approximate.", "A shell's centre is the mean energy of the middle 80% of its filled states, over all its element's atoms, and its marks are the means around their 10% and 90% points. Its count includes its share of the bonds, so a formally empty shell has one too.", "Energies are from the Fermi level, and states are counted down to −12 eV. A shell may have gaps between its marks, so its centre is a mean and needn't be a level. Weight in a distant band can pull a mark far out, and the centre too.", "Densities of states are of both spins, and are converged to about 5%, except beside narrow peaks and in dips. Those at the Fermi level are averaged over about 0.1 eV, so beside a steep edge they take in its tail.", "The rest of the states lies in shells that aren't named, such as most elements' outer s, or in no orbital, as between the atoms. Most metals' empty p shells aren't projected on, so their neighbours' counts and shares take in part of that weight.", "The empty d shell of Ca is projected on for the shares, and not for the counts.", "The d shell of Ca is wide enough to take in part of the neighbours' states, so its weight at the Fermi level can be too high.", "These states are calculated without spin–orbit coupling, which would split Au 5d."], "values": {"filled_shells": {"Pd 4d": {"electrons_per_atom": 9.5, "centre_eV": -2.18, "lower_mark_eV": -4.4, "upper_mark_eV": -0.6}, "Au 5d": {"electrons_per_atom": 9.7, "centre_eV": -4.2, "lower_mark_eV": -5.2, "upper_mark_eV": -1.7}}, "states_at_the_fermi_level_per_eV_per_atom": 0.53, "mean_states_per_eV_per_atom_in_ranges_from_the_fermi_level": {"−1.5 to 0 eV": 1.42, "−0.3 to 0 eV": 0.78, "0 to 0.3 eV": 0.32, "0 to 1.5 eV": 0.29}, "shares_at_the_fermi_level_percent": {"Pd 4d": 77, "Au 5d": 4, "Ca 3d": 2, "the rest": 16}, "states_at_the_fermi_level_per_eV_per_atom_of_its_element": {"Ca 3d": 0.076, "Pd 4d": 0.66, "Au 5d": 0.091}}, "structure": {"cell": {"a": 5.784, "c": 7.867}, "sites": [["Ca", "2a", 0, 0, 0], ["Pd", "2b", 0, 0, 0.5], ["Pd", "8f", 0.25, 0.25, 0.25], ["Au", "4c", 0, 0.5, 0]], "relaxed_in": "r²SCAN", "starting_structure": "a guess, made by putting other elements into another crystal's structure, and relaxing or resizing it with learned potentials"}, "ground_state": {"method": "r²SCAN", "program": "our DFT code", "energy_above_hull_meV_per_atom": 0, "magnetic_order": "none"}, "notes_on_the_results": {"notes": ["Within 1.5 eV of the Fermi level the density of states, per eV and atom and averaged over about 0.1 eV, is highest (1.80) at −0.55 eV. Within 1.5 eV of the Fermi level it is lowest (0.20) at the upper end of that range."]}, "run_times": {"this_property": ["Our DFT code, r²SCAN single point with density of states, 2 runs (8 atoms, 9×9×9 k-mesh, 16×16×16 k-mesh for the density of states): 20 to 25 s each on 16 vCPUs (AMD EPYC).", "Of these, the runs added for the analysis of the shells (methods run: r²SCAN) used 5.3 vCPU-minutes.", "Of these, the runs added for the analysis of the Fermi level (methods run: r²SCAN) used 6.7 vCPU-minutes.", "A calculation may also rest on runs that weren't added for it."]}}